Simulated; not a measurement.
{"series": "N replaced by 3 Br (1/2 for each (1×1) cell), on bare (10-10) faces of the class: nitride", "what_changes": "the material, and with it the slab's cell and thickness", "about": "These values are gathered from the members' own records, and the series may have further members that aren't given here. A pair of members is compared in the methods that have both. The methods disagree on it if two put it in opposite orders, each by more than any stated margin, and it's otherwise too close to tell if one is within that margin. Signs are counted likewise. A percentage is null where the mean size is within the margin. Agreement between methods doesn't show that they're right.", "quantities": [{"quantity": "the mean energy of N(surface) + 3 HBr(g) → 3 Br(surface) + NH₃(g), in eV", "methods_and_checks": ["r²SCAN+rVV10, on the lowest structures that a search on learned potentials and DFT's relaxations found. A mean or a change counts from the starting surface. RPBE, rev-vdW-DF2 and HSE06 are single points on the r²SCAN+rVV10 structures and lattice, and of those only rev-vdW-DF2 has dispersion. The cell keeps the untreated lattice, so a modified layer can be strained. Energies have no zero-point, thermal or spin–orbit terms, and none is a barrier. These values haven't been checked against measurements."], "members": [{"member": "bare AlN(10-10), at 3.2 per nm²", "note": "Back bonds broken in the cell, besides those of the atoms that were exchanged: 1. Added atoms that lie beneath a neighbour: 1. Atoms other than H, N, O, S and halogens that lie over 1.2 Å from the starting places that they best match: 1 Al (up to 5.6 Å; 1 lifted by over 1.5 Å, and at most 2.8). New bonds among the surface's own atoms: 3 Al–N.", "r²SCAN+rVV10": -3.93, "RPBE": -2.62, "rev-vdW-DF2": -3.56, "HSE06": -3.36}, {"member": "bare GaN(10-10), at 3.0 per nm²", "note": "Back bonds broken in the cell, besides those of the atoms that were exchanged: 2. Added atoms that lie beneath a neighbour: 0. Atoms other than H, N, O, S and halogens that lie over 1.2 Å from the starting places that they best match: 2 Ga (up to 4.9 Å; 2 lifted by over 1.5 Å, and at most 2.2). New bonds among the surface's own atoms: 2 Ga–N.", "r²SCAN+rVV10": -4.0, "RPBE": -2.71, "rev-vdW-DF2": -3.63, "HSE06": -3.42}], "agreement": {"margin": 0.03, "all methods": {"on_each_member's_sign": {"agree": 2, "disagree": 0}, "on_each_pair's_order": {"agree": 1, "disagree": 0}}, "RPBE against r²SCAN+rVV10": {"on_each_member's_sign": {"agree": 2, "disagree": 0}, "on_each_pair's_order": {"agree": 1, "disagree": 0}, "mean_difference": 1.3, "mean_absolute_difference_as_percent_of_the_mean_size": 32.8, "mean_absolute_difference_in_changes_between_members_as_percent_of_their_mean_size": 28.6}, "rev-vdW-DF2 against r²SCAN+rVV10": {"on_each_member's_sign": {"agree": 2, "disagree": 0}, "on_each_pair's_order": {"agree": 1, "disagree": 0}, "mean_difference": 0.37, "mean_absolute_difference_as_percent_of_the_mean_size": 9.3, "mean_absolute_difference_in_changes_between_members_as_percent_of_their_mean_size": 0.0}, "HSE06 against r²SCAN+rVV10": {"on_each_member's_sign": {"agree": 2, "disagree": 0}, "on_each_pair's_order": {"agree": 1, "disagree": 0}, "mean_difference": 0.575, "mean_absolute_difference_as_percent_of_the_mean_size": 14.5, "mean_absolute_difference_in_changes_between_members_as_percent_of_their_mean_size": 14.3}}}, {"quantity": "the rise of the vacuum level over the slab's inside, in eV", "methods_and_checks": ["r²SCAN+rVV10, on the lowest structures that a search on learned potentials and DFT's relaxations found. A mean or a change counts from the starting surface. RPBE, rev-vdW-DF2 and HSE06 are single points on the r²SCAN+rVV10 structures and lattice, and of those only rev-vdW-DF2 has dispersion. The cell keeps the untreated lattice, so a modified layer can be strained. Energies have no zero-point, thermal or spin–orbit terms, and none is a barrier. These values haven't been checked against measurements. A rebuilt layer's shift of levels depends on the structure that its search ended in, which all the methods share. In 76 such layers a second search moved it by a mean 22% (0.24 eV) in r²SCAN+rVV10, and by up to 2 eV, with a change of sign. It moved 78 plain overlayers' shifts by a mean 4%, and seven of those by 0.05 to 0.5 eV."], "members": [{"member": "bare AlN(10-10), at 3.2 per nm²", "r²SCAN+rVV10": 1.12, "RPBE": 1.07, "rev-vdW-DF2": 0.97, "HSE06": 1.22}, {"member": "bare GaN(10-10), at 3.0 per nm²", "r²SCAN+rVV10": 1.07, "RPBE": 1.08, "rev-vdW-DF2": 0.93, "HSE06": 1.23}], "agreement": {"margin": 0.03, "all methods": {"on_each_member's_sign": {"agree": 2, "disagree": 0}, "on_each_pair's_order": {"agree": 0, "disagree": 0, "too_close_to_tell": 1}}, "RPBE against r²SCAN+rVV10": {"on_each_member's_sign": {"agree": 2, "disagree": 0}, "on_each_pair's_order": {"agree": 0, "disagree": 0, "too_close_to_tell": 1}, "mean_difference": -0.02, "mean_absolute_difference_as_percent_of_the_mean_size": 2.7, "mean_absolute_difference_in_changes_between_members_as_percent_of_their_mean_size": 120.0}, "rev-vdW-DF2 against r²SCAN+rVV10": {"on_each_member's_sign": {"agree": 2, "disagree": 0}, "on_each_pair's_order": {"agree": 1, "disagree": 0}, "mean_difference": -0.145, "mean_absolute_difference_as_percent_of_the_mean_size": 13.2, "mean_absolute_difference_in_changes_between_members_as_percent_of_their_mean_size": 20.0}, "HSE06 against r²SCAN+rVV10": {"on_each_member's_sign": {"agree": 2, "disagree": 0}, "on_each_pair's_order": {"agree": 0, "disagree": 0, "too_close_to_tell": 1}, "mean_difference": 0.13, "mean_absolute_difference_as_percent_of_the_mean_size": 11.9, "mean_absolute_difference_in_changes_between_members_as_percent_of_their_mean_size": 120.0}}}]}